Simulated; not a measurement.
{"subject": "Segregation of Ag to the Σ5 (001) twist boundary of Ir (fcc)", "series": ["Guests at the Σ5 (001) twist boundary of Ir (fcc), in which the guest changes", "Ag at the grain boundaries of Ir (fcc), in which the boundary changes", "Ag at the Σ5 (001) twist boundary of fcc metals, in which the host changes"], "method": "Plane-wave PAW r²SCAN, at a cutoff of 570 eV, with no spin–orbit coupling, zero-point energy or entropy. The periodic cell has 140 sites and one guest for every 0.74 nm² of the boundary, 8.6 Å from its images. Its size is fixed, and its second boundary, whose atoms are held, is 13.7 Å away. The learned potential PET-MAD proposed forms at the boundary from 35 starts. r²SCAN relaxed 7 of those forms, mostly the likeliest to be lowest. The perfect crystal, in a cell of 108 sites, was searched likewise. The starts had the guest both on sites and in holes, and an atom that it replaces goes to the perfect crystal. The boundary has more symmetry than the whole cell, so some of the forms that were relaxed may be near copies. Only the lowest of any that match is listed. A guest beside a vacancy wasn't tried, and a large one may lie lower there. Relaxations ran to 0.015 eV/Å, looser than the program's default, on 5 k-points with a Gaussian smearing of 0.25 eV. Each energy is a single point on 28 k-points, at a smearing of 0.15 eV, with a search for lower electronic states, extrapolated to no smearing. In those the program solves a few k-points and interpolates to the rest, which isn't its default, and the search's trials take a coarser mesh. The other cells' meshes are about as dense. The other methods are such single points on r²SCAN's lowest structures, scaled to their own volume of Ir: PBEsol (330 eV, lengths × 0.9959) and RPBE (330 eV, lengths × 1.011). Neighbours are an element's atoms up to 1.25 times as far as its nearest. A segregation energy is a form's energy less that of the guest's lowest form in the perfect crystal, so a negative one means that the boundary binds it. Whether the guest would dissolve or precipitate isn't tested.", "known_errors": "In our tests on 14 cases in metals, twice the area moved the lowest segregation energy by 0.04 eV on average (6% of the mean size, and at most 0.20 eV), and the change in the work of separation by 0.05 eV on average (5% of the mean size, and at most 0.39 eV). Harder searches on other potentials found a form over 0.05 eV lower, in the bulk or at the boundary, in none of 40 random cases, and on the faces in 1 of 40.", "lab_check": "This sort missed its lab check, of segregation energies in metals. Differences between guests' enthalpies in one metal were off by 0.43 eV, or 139% of their measured size. The median of three of our higher-energy boundaries stood for a polycrystal. Ours is the lowest site's energy at 0 K, while a measurement is made hot, and averages over many sites.", "clean_boundary": {"method": "r²SCAN", "crystal": "fcc", "sigma": 5, "disorientation_deg": 36.87, "energy_J_m2": 1.34, "excess_volume_A": 0.26, "work_of_separation_J_m2": 4.97, "roomiest_hole_radius_A": 2.02, "roomiest_hole_radius_in_the_bulk_A": 1.92, "repeat_in_coincidence_cells": 1, "found_by": "A search of 1,067 trials on interatomic potentials, ranked by the learned PET-MAD, varied the grains' slide, the boundary's number of atoms and its repeat, at the crystal's composition. r²SCAN relaxed the lowest candidates, and this is the lowest of those that ended soundly, or the simplest that ties with it."}, "in_the_perfect_crystal": [{"form": "in place of Ir", "r²SCAN": {"site_without_the_guest": {"neighbours": "12 Ir at a mean 2.72 Å", "Voronoi_volume_A3": 14.2}, "guest_to_neighbours_A": {"Ir": [2.76, 2.76, 2.76, 2.76, 2.76, 2.76, 2.76, 2.76, 2.76, 2.76, 2.76, 2.76]}, "guest_Voronoi_volume_A3": 14.9, "largest_move_of_the_host_A": 0.04, "guest_Bader_charge_e": 0.2}}], "at_the_boundary": [{"form": "in place of Ir, 0.9 Å from the plane (the roomiest site)", "r²SCAN": {"site_without_the_guest": {"neighbours": "12 Ir at a mean 2.80 Å", "Voronoi_volume_A3": 15.9}, "guest_to_neighbours_A": {"Ir": [2.8, 2.8, 2.8, 2.8, 2.81, 2.81, 2.82, 2.82, 2.9, 2.9, 2.9, 2.9]}, "guest_Voronoi_volume_A3": 16.5, "largest_move_of_the_host_A": 0.06, "guest_Bader_charge_e": 0.22, "segregation_energy_eV": -0.88}}, {"form": "in place of Ir, 1.2 Å from the plane", "r²SCAN": {"site_without_the_guest": {"neighbours": "10 Ir at a mean 2.68 Å", "Voronoi_volume_A3": 15.0}, "guest_to_neighbours_A": {"Ir": [2.54, 2.73, 2.73, 2.75, 2.76, 2.76, 2.76, 2.78, 2.78, 2.84]}, "guest_Voronoi_volume_A3": 16.0, "largest_move_of_the_host_A": 0.1, "guest_Bader_charge_e": 0.18, "segregation_energy_eV": -0.38}}, {"form": "in place of Ir, 3.0 Å from the plane (the tightest site)", "r²SCAN": {"site_without_the_guest": {"neighbours": "12 Ir at a mean 2.70 Å", "Voronoi_volume_A3": 13.9}, "guest_to_neighbours_A": {"Ir": [2.7, 2.7, 2.7, 2.7, 2.72, 2.72, 2.73, 2.73, 2.78, 2.78, 2.78, 2.78]}, "guest_Voronoi_volume_A3": 14.5, "largest_move_of_the_host_A": 0.05, "guest_Bader_charge_e": 0.19, "segregation_energy_eV": -0.05}}], "lowest_form": {"segregation_energy_eV": {"r²SCAN": -0.88, "PBEsol": -0.85, "RPBE": -0.85}, "agreement": "The methods agree on the sign. In r²SCAN, PBEsol and RPBE the boundary binds the guest. They span 0.03 eV, or 3% of the largest."}, "cohesion": {"method": "The cell is parted at the weakest cut that was found for the clean boundary (others may be as weak) by 13 Å of vacuum, with a dipole correction, and relaxed. The change in the work of separation is the guest's energy on the faces less that in its lowest form at the boundary (Rice and Wang's measure), so a positive one strengthens it and a negative one embrittles it. This is ideal brittle parting, with no plasticity, and it matters only as far as the guest gathers there. r²SCAN relaxed 2 of the potential's forms on the faces.", "lab_check": "This sort passed its lab check, of the sign of a guest's effect on cohesion in metals. Most of those measurements are loose, and the size of the change is unchecked.", "with_the_guest_in_its_lowest_form_on_or_just_under_either_face": {"form": "added, 2.0 Å beyond the outermost plane of a face", "r²SCAN": {"guest_to_neighbours_A": {"Ir": [2.77, 2.77, 2.77, 2.77]}, "largest_move_of_the_host_A": 0.04, "guest_Bader_charge_e": 0.2, "change_in_work_function_eV": -0.72, "segregation_energy_eV": -1.96}, "change_in_work_of_separation_eV_per_guest": {"r²SCAN": -1.08, "PBEsol": -1.01, "RPBE": -1.2}, "at_this_coverage": {"r²SCAN": {"J_m2": -0.23, "percent_of_the_clean_work": -4.7}}, "agreement": "The methods agree on the sign. In r²SCAN, PBEsol and RPBE it lowers the work of separation of the boundary. They span 0.19 eV, or 16% of the largest."}, "with_the_guest_left_where_that_cut_finds_it": {"form": "in place of Ir, 0.5 Å beyond the outermost plane of a face", "r²SCAN": {"site_without_the_guest": {"neighbours": "8 Ir at a mean 2.68 Å"}, "guest_off_that_site_A": 0.47, "guest_to_neighbours_A": {"Ir": [2.82, 2.82, 2.82, 2.82, 2.97, 2.97, 2.97, 2.97]}, "largest_move_of_the_host_A": 0.06, "guest_Bader_charge_e": 0.2, "change_in_work_function_eV": -0.17, "segregation_energy_eV": -1.78}, "change_in_work_of_separation_eV_per_guest": {"r²SCAN": -0.9, "PBEsol": -0.85, "RPBE": -0.91}, "at_this_coverage": {"r²SCAN": {"J_m2": -0.2, "percent_of_the_clean_work": -3.9}}, "agreement": "The methods agree on the sign. In r²SCAN, PBEsol and RPBE it lowers the work of this parting, which isn't the easiest. They span 0.06 eV, or 7% of the largest."}}, "structure": {"about": "The lowest form at the boundary, relaxed in r²SCAN, in Å, from the guest outwards. The boundary is normal to z.", "cell": [[6.079, 6.079, 0.0], [-6.079, 6.079, 0.0], [-1.223, -2.433, 27.438]], "atoms": "Ag 0.00 0.00 0.00; Ir 1.24 -2.49 -0.30; Ir -1.23 2.49 -0.30; Ir -2.49 -1.24 -0.30; Ir 2.49 1.24 -0.30; Ir 1.83 0.61 2.04; Ir 0.60 -1.84 2.04; Ir -1.84 -0.61 2.04; Ir -0.62 1.83 2.04; Ir 0.61 1.82 -2.17; Ir -0.61 -1.82 -2.17; Ir 1.82 -0.61 -2.17; Ir -1.82 0.61 -2.17; Ir -3.62 1.22 -0.33; Ir 3.63 -1.22 -0.33; Ir -1.22 -3.63 -0.33; Ir 1.22 3.63 -0.33; Ir -0.01 0.00 3.87; Ir 0.00 0.00 -4.09; Ir 3.03 -3.04 1.71; Ir -3.05 -3.04 1.71; Ir 2.43 -1.23 3.85; Ir 1.22 2.44 3.85; Ir -1.24 -2.44 3.85; Ir -2.45 1.23 3.85; Ir 4.27 -0.60 2.01; Ir 0.59 4.27 2.02; Ir -0.61 -4.27 2.02; Ir -4.28 0.60 2.01; Ir 0.61 -4.27 -2.16; Ir 4.27 0.61 -2.16; Ir -4.27 -0.61 -2.16; Ir -0.61 4.27 -2.16; Ir -3.04 3.04 -2.19; Ir 3.04 3.04 -2.19; Ir -1.20 2.43 -4.09; Ir 2.43 1.20 -4.09; Ir -2.43 -1.20 -4.09; Ir 1.20 -2.43 -4.09; Ir 3.64 1.22 3.86; Ir -1.23 3.65 3.85; Ir 1.22 -3.65 3.86; Ir -3.66 -1.22 3.86; Ir 3.65 -1.21 -4.10; Ir -3.65 1.21 -4.10; Ir 1.21 3.65 -4.10; Ir -1.21 -3.65 -4.10; Ir 0.00 6.08 -0.02; Ir 0.60 -1.83 5.79; Ir -0.61 1.83 5.79; Ir -1.84 -0.60 5.79; Ir 1.83 0.60 5.79; Ir -0.62 -1.82 -6.01; Ir 1.82 -0.62 -6.02; Ir 0.62 1.82 -6.02; Ir -1.82 0.62 -6.02; Ir 4.24 -0.61 5.79; Ir 3.03 -3.04 5.79; Ir 0.60 4.25 5.79; Ir -0.62 -4.25 5.79; Ir -3.05 -3.04 5.79; Ir -4.26 0.61 5.80; Ir -0.01 -6.08 3.89; Ir 0.00 6.08 -4.11; Ir 3.04 3.04 -6.02; Ir -3.04 3.04 -6.02; Ir -4.26 -0.63 -6.02; Ir -0.63 4.26 -6.02; Ir 0.63 -4.26 -6.02; Ir 4.26 0.63 -6.02; Ir -0.01 -0.01 7.72; Ir 0.00 0.00 -7.93; Ir -1.22 -2.42 7.70; Ir 1.20 2.42 7.71; Ir 2.42 -1.22 7.71; Ir -2.43 1.22 7.71; Ir 1.20 -2.43 -7.94; Ir -1.20 2.43 -7.94; Ir 2.43 1.21 -7.94; Ir -2.43 -1.20 -7.94; Ir -1.22 3.65 7.71; Ir 3.65 1.23 7.71; Ir -3.65 -1.22 7.71; Ir 1.20 -3.65 7.71; Ir -3.64 1.21 -7.94; Ir 3.64 -1.20 -7.94; Ir -1.21 -3.64 -7.94; Ir 1.20 3.64 -7.94; Ir -0.62 1.81 9.63; Ir -1.83 -0.60 9.63; Ir 0.61 -1.83 9.63; Ir 1.82 0.61 9.64; Ir -0.01 -6.09 7.72; Ir 0.00 6.08 -7.94; Ir 1.81 -0.60 -9.87; Ir -0.60 -1.81 -9.87; Ir -1.81 0.60 -9.87; Ir 0.60 1.81 -9.87; Ir 3.02 -3.04 9.63; Ir 4.25 -0.60 9.63; Ir -3.06 -3.04 9.63; Ir -0.62 -4.27 9.63; Ir -4.26 0.61 9.64; Ir 3.04 3.04 -9.84; Ir -3.04 3.04 -9.84; Ir 4.27 0.61 -9.87; Ir -0.61 4.27 -9.87; Ir 0.61 -4.27 -9.87; Ir -5.47 -1.83 9.63; Ir 1.81 5.47 -9.87; Ir 0.01 0.00 11.57; Ir -1.22 -2.43 11.53; Ir 2.43 -1.21 11.57; Ir 1.21 2.42 11.57; Ir -2.45 1.21 11.57; Ir 0.00 0.00 -12.01; Ir 1.23 -2.44 -11.70; Ir -1.23 2.44 -11.70; Ir -2.45 -1.23 -11.70; Ir 2.44 1.23 -11.70; Ir -1.22 3.65 11.53; Ir -3.65 -1.21 11.57; Ir 1.21 -3.66 11.57; Ir 3.63 -1.23 -11.70; Ir 1.23 3.63 -11.70; Ir -3.64 1.23 -11.70; Ir -2.45 -4.86 11.57; Ir 4.85 2.44 -11.70; Ir 0.01 -6.08 11.57; Ir 0.00 6.08 -12.01; Ir -1.82 -0.62 13.40; Ir 0.59 -1.84 13.40; Ir -0.62 1.84 13.40; Ir 1.82 0.61 13.70; Ir -0.62 -4.24 13.40; Ir -3.03 -3.03 13.40; Ir 4.26 -0.62 13.40; Ir 3.05 -3.03 13.40; Ir -4.26 0.61 13.70; Ir -5.49 -1.84 13.40"}, "run_times": ["relaxations with the learned potential PET-MAD, which propose the guest's sites, 3 runs (108 to 140 atoms): 95 to 192 s each on 16 vCPUs (AMD EPYC, Intel Xeon).", "r²SCAN relaxation, 4 runs (108 to 109 atoms): 135 to 880 s each on 8 vCPUs (AMD EPYC).", "r²SCAN single point, with a search for lower electronic states, in the DFT code (108 atoms): 302 s on 16 vCPUs (AMD EPYC).", "r²SCAN single point, with a search for lower electronic states, in the DFT code, 3 runs (108 to 140 atoms): 45 to 82 s each on one H200.", "PBEsol stresses of the perfect crystal, for its lattice, in the DFT code (1 atoms): 5 s on 16 vCPUs (AMD EPYC).", "PBEsol single point, with a search for lower electronic states, in the DFT code, 2 runs (108 atoms): 139 to 266 s each on 8 vCPUs (AMD EPYC).", "RPBE stresses of the perfect crystal, for its lattice, in the DFT code (1 atoms): 5 s on 16 vCPUs (AMD EPYC).", "RPBE single point, with a search for lower electronic states, in the DFT code, 2 runs (108 atoms): 145 to 245 s each on 8 vCPUs (AMD EPYC).", "r²SCAN relaxation, 2 runs (140 atoms): 12 to 15 s each on one H200.", "r²SCAN relaxation, 8 runs (140 atoms): 183 to 751 s each on 16 vCPUs (AMD EPYC, Intel Xeon).", "r²SCAN single point, with a search for lower electronic states, in the DFT code, 9 runs (140 to 141 atoms): 60 to 100 s each on one H100.", "PBEsol single point, with a search for lower electronic states, in the DFT code, 3 runs (140 to 141 atoms): 28 to 36 s each on one H100.", "PBEsol single point, with a search for lower electronic states, in the DFT code, 2 runs (140 atoms): 26 to 29 s each on one H200.", "RPBE single point, with a search for lower electronic states, in the DFT code, 3 runs (140 to 141 atoms): 23 to 30 s each on one H100.", "RPBE single point, with a search for lower electronic states, in the DFT code, 2 runs (140 atoms): 28 to 33 s each on one H200.", "r²SCAN relaxation, 3 runs (140 to 141 atoms): 21 to 23 s each on one H100."]}